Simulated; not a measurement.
{"material": "Fm-3m KI(100) on Pca2₁ ZrO₂(100)", "family": "junctions of semiconductors and insulators", "design": {"substrate": "ZrO2 Pca2_1", "film": "KI", "fit": 1}, "method": "One abrupt interface between two stoichiometric slabs in vacuum, at 0 K, with the film strained to the substrate. Indices are on the axes of each space group's standard setting. Each crystal was relaxed beforehand in r²SCAN+rVV10 in VASP. The learned potential PET-MAD ranked its faces and endings, and with D3 chose the arrangement, and but for magnetic metals and some other magnets set the film's thinning and inner displacements and each slab's far face, which DFT holds as they are. r²SCAN+rVV10 in our DFT code (PAW, 480 eV, dipole correction) relaxed up to 6 Å on each side of the interface, and the same atoms of each slab alone, for up to three pairs of endings. The values are those of the pair with the highest work of separation less the cost of its two cuts, which is the potential's less what the bare slabs gain in DFT. Band edges are those of the unstrained bulk crystals in HSE06, plus any spin–orbit shift from r²SCAN in VASP, lined up by the atoms' potentials in each slab's middle, and followed to the interface along any field there.", "check_against_measurements": {"summary": "The valence offsets were compared with published measurements on 103 pairs, whatever face was measured, and the conduction offsets on 40, many of them derived from measured gaps. They were 0.91 and 0.93 eV off (root mean square). Half of the valence offsets were within 0.38 eV, but 19 missed by over 1 eV, and the worst by 3.9 eV. Sorted afterwards, those with a face that is said to be made neutral by a partly filled plane, or with a warning of a field, did no better than predicting no change, and those with a gap of over 6 eV were about 1.2 eV off. The work and the dipole are unchecked. About a fifth of the library was added after this comparison: most of its magnets, ordered alloys and semimetals, every crystal of over 24 atoms, and those with Pr, Nd or a noble gas.", "properties": {"valence offset": {"bar": "missed, with a mean error in a change of 0.92 eV, against a bar of 0.35 and 1.76 for predicting no change", "least_change_taken_as_resolved": "0.95 eV"}, "conduction offset": {"bar": "missed, with a mean error in a change of 0.70 eV, against a bar of 0.35 and 1.42 for predicting no change", "least_change_taken_as_resolved": "0.95 eV"}}}, "known_limit": "Our DFT code often warns that a k-mesh, which is shifted off Γ, lacks the crystal's symmetry. For 107 bulk crystals with that warning, the HSE06 gaps were within 0.1 eV of VASP's. Its effect on the slabs is untested.", "warnings": ["Nothing tests how far the two crystals would react in time, or whether this interface could be grown. Other faces, endings or oxygen contents can give very different values."], "caution": "Some of these results are doubtful; see the notes after them.", "substrate": {"formula": "ZrO2", "space_group": "Pca2_1", "lattice_lengths_A": [5.272, 5.064, 5.085], "face": "(100)", "cells_in_the_ending": 1, "outer_planes_before_relaxing": "O, O at 0.5 Å, Zr at 1.1 Å, Zr at 1.4 Å (the cut goes through a plane of O₂, and leaves it partly filled, with O)", "on_the_relaxed_bare_face": "each element's outermost atom lies at a depth of 0.0 Å for O and 0.9 Å for Zr", "hse06_gap_eV": 5.5, "r2scan_rvv10_gap_without_spin_orbit_coupling_eV": 4.39, "spin_orbit_coupling_included": true, "bare_ionisation_energy_eV": 8.54, "bare_electron_affinity_eV": 3.04}, "film": {"formula": "KI", "space_group": "Fm-3m", "lattice_lengths_A": [7.013, 7.013, 7.013], "face": "(100)", "cells_in_the_ending": 1, "outer_planes_before_relaxing": "KI, KI at 3.5 Å", "on_the_relaxed_bare_face": "each element's outermost atom lies at a depth of 0.0 Å for I and 0.1 Å for K", "note": "The lattice lengths are the unstrained crystal's, and the bare levels the strained film's.", "hse06_gap_eV": 4.71, "r2scan_rvv10_gap_without_spin_orbit_coupling_eV": 4.57, "spin_orbit_coupling_included": true, "bare_ionisation_energy_eV": 5.94, "bare_electron_affinity_eV": 1.23}, "fit": "1 cell of KI(100) on 1 of ZrO₂(100), with [01-1] along [010], in 25.8 Å² and 54 atoms; the film is strained by +2.5% and +2.1% in the plane and −0.3% along its normal", "values": {"valence_offset_eV": 1.58, "conduction_offset_eV": 0.79, "work_of_separation_J_per_m2": 0.4, "shortest_distance_across_A": 2.89, "interface_dipole_eV": -1.02, "alignment": "staggered (type II), with the lower conduction edge in ZrO₂ and the higher valence edge in KI"}, "standard_errors": {}, "definitions": {"valence_offset_eV": "The film's valence edge less the substrate's.", "conduction_offset_eV": "The film's conduction edge less the substrate's.", "work_of_separation_J_per_m2": "The energy to part the interface into two relaxed slabs, with the film still strained.", "shortest_distance_across_A": "The shortest distance between an atom of the substrate and one of the film.", "interface_dipole_eV": "How far joining raises the film's levels against the substrate's, from where a common vacuum level puts them."}, "search": ["the learned potential PET-MAD, with D3's dispersion, relaxed 32 placings, and has a work of separation of 0.46 J/m² for this one", "ZrO₂ ends, before relaxing and in one cell of its face, in O, O at 0.5 Å, Zr at 1.1 Å, Zr at 1.4 Å (the cut goes through a plane of O₂, and leaves it partly filled, with O)", "KI ends, before relaxing and in one cell of its face, in KI, KI at 3.5 Å"], "other_endings": [], "bonding": "shortest distance across 2.89 Å (K–O, the film's atom first); contacts within 1.17 times their covalent radii and 0.7 Å of both atoms' shortest: K–O 7.8 per nm² at 2.89–3.08 Å, I–Zr 3.9 per nm² at 3.28 Å", "structure": {"cell_A": [[5.064, 0.0, 0.0], [0.0, 5.085, 0.0], [0.0, 0.0, 51.2]], "symbols": "O O Zr Zr O O O O Zr Zr O O O O Zr Zr O O O O Zr Zr O O O O Zr Zr O O O O Zr Zr O O O O Zr Zr O O K I K I K I K I K I K I", "substrate_atoms": 42, "positions_from_the_learned_potential_A": [[0.03, 3.84, 6.66], [2.51, 1.14, 6.84], [1.22, 2.55, 7.61], [3.83, 5.04, 7.76], [2.74, 3.48, 8.46], [0.1, 1.27, 8.72], [0.11, 3.8, 9.26], [2.77, 0.86, 9.59], [3.85, 2.54, 10.21], [1.19, 5.06, 10.49], [2.21, 3.31, 11.09], [4.89, 1.26, 11.51], [4.88, 3.8, 11.83], [2.17, 0.71, 12.3], [1.18, 2.55, 12.84], [3.88, 0.01, 13.16], [2.89, 3.25, 13.7], [0.19, 1.27, 14.22], [0.19, 3.81, 14.41], [2.89, 0.71, 14.94], [3.88, 2.55, 15.47], [1.18, 0.01, 15.8], [2.17, 3.25, 16.33], [4.87, 1.27, 16.86], [4.87, 3.81, 17.04], [2.17, 0.71, 17.57], [1.18, 2.55, 18.11], [3.88, 0.01, 18.43], [2.89, 3.25, 18.97], [0.18, 1.27, 19.45], [0.17, 3.82, 19.78], [2.86, 0.77, 20.2], [3.86, 2.52, 20.77], [1.2, 0.02, 21.07], [2.24, 3.37, 21.64], [5.0, 1.32, 22.01], [4.91, 3.89, 22.59], [2.38, 0.9, 22.86], [1.23, 2.52, 23.41], [3.86, 0.02, 23.83], [2.47, 3.66, 24.45], [0.02, 1.44, 24.63], [4.1, 4.67, 44.5], [1.57, 2.13, 44.54], [1.58, 2.14, 41.04], [4.09, 4.67, 41.03], [4.1, 4.67, 37.54], [1.56, 2.13, 37.54], [1.56, 2.13, 34.04], [4.1, 4.67, 34.04], [4.11, 4.67, 30.54], [1.57, 2.13, 30.57], [1.55, 2.13, 26.98], [4.13, 4.63, 27.13]], "relaxed_positions_A": [[0.03, 3.84, 6.66], [2.51, 1.14, 6.84], [1.22, 2.55, 7.61], [3.83, 5.04, 7.76], [2.74, 3.48, 8.46], [0.1, 1.27, 8.72], [0.11, 3.8, 9.26], [2.77, 0.86, 9.59], [3.85, 2.54, 10.21], [1.19, 5.06, 10.49], [2.21, 3.31, 11.09], [4.89, 1.26, 11.51], [4.88, 3.8, 11.83], [2.17, 0.71, 12.3], [1.18, 2.55, 12.84], [3.88, 0.01, 13.16], [2.89, 3.25, 13.7], [0.19, 1.27, 14.22], [0.19, 3.81, 14.41], [2.89, 0.71, 14.94], [3.88, 2.55, 15.47], [1.18, 0.01, 15.8], [2.17, 3.25, 16.33], [4.87, 1.27, 16.86], [4.87, 3.81, 17.04], [2.17, 0.71, 17.57], [1.18, 2.55, 18.11], [3.88, 0.01, 18.43], [2.89, 3.25, 18.97], [0.18, 1.26, 19.44], [0.17, 3.82, 19.78], [2.86, 0.76, 20.2], [3.87, 2.52, 20.77], [1.21, 0.01, 21.07], [2.24, 3.35, 21.64], [5.02, 1.33, 21.99], [4.92, 3.9, 22.61], [2.39, 0.88, 22.88], [1.23, 2.5, 23.41], [3.85, -0.01, 23.87], [2.48, 3.63, 24.46], [0.02, 1.43, 24.62], [4.1, 4.68, 44.49], [1.57, 2.13, 44.53], [1.58, 2.14, 41.03], [4.09, 4.68, 41.02], [4.1, 4.68, 37.53], [1.56, 2.13, 37.53], [1.56, 2.13, 34.03], [4.1, 4.68, 34.03], [4.1, 4.68, 30.56], [1.56, 2.14, 30.53], [1.51, 2.16, 26.98], [4.09, 4.65, 27.12]], "largest_force_eV_per_A": 0.073}, "notes_on_the_results": {"warnings": ["ZrO₂'s bare levels, and so the dipole, are those of its partly filled plane, and may be far from a real surface's. So may the line-up, where the crystals hardly bond."]}, "run_times": ["structure search with the learned potential PET-MAD and D3 (54 atoms): 151 s on 16 vCPUs (AMD EPYC).", "r²SCAN+rVV10 potentials and edges of a bulk crystal in our DFT code, 2 runs (2 to 12 atoms): 4 to 8 s each on 16 vCPUs (AMD EPYC, Intel Xeon).", "HSE06 band edges of a bulk crystal in our DFT code, 2 runs (2 to 12 atoms): 7 to 8 s each on 16 vCPUs (AMD EPYC).", "r²SCAN+rVV10 relaxation of a slab in our DFT code, 3 runs (12 to 54 atoms): 20 to 169 s each on 16 vCPUs (Intel Xeon).", "r²SCAN+rVV10 single point of a slab in our DFT code, 3 runs (12 to 54 atoms): 12 to 31 s each on 16 vCPUs (Intel Xeon)."]}